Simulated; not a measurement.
{"series": "Selective deposition: HfCl₄ [hafnium tetrachloride] on a layer of Hacac [acetylacetone (enol)] on each surface", "what_changes": "the surface", "about": "These values are gathered from the members' own records, and the series may have further members that aren't given here. A pair of members is compared in the methods that have both. The methods disagree on it if two put it in opposite orders, each by more than any stated margin, and it's otherwise too close to tell if one is within that margin. Signs are counted likewise. A percentage is null where the mean size is within the margin. Agreement between methods doesn't show that they're right.", "quantities": [{"quantity": "the whole precursor's adsorption energy on the full layer, in eV", "methods_and_checks": ["Plane-wave PAW DFT on slabs in the DFT code. Learned potentials proposed the structures, r²SCAN+rVV10 converged them, and any other method is a single point on those. Energies have no zero-point terms. Each member has the fastest of its searched reactions, by transition-state theory at 250 °C and 10 Pa, so the sort can change along the series. A product can fall back until its by-product leaves, or until a further step uses it up, which is assumed to take a second. An H atom that splits off an arriving molecule on a metal is assumed not to return. The layer is one packing in a small periodic cell, on an ideal slab, and a missing molecule repeats in every cell. A real layer has a range of gaps, and boundaries and dirt, and can spread aside to make room. A co-reactant can also change it, as by hydrolysing a silane's remaining ligands. So these numbers don't say whether a real film grows. No barrier in a layer has been checked against a measurement. Forty cases on layers were searched again, from another seed and with twice the effort. In r²SCAN+rVV10, 76 bound states moved by 0.06 eV on average (5% of the binding), and three were lower by 0.2 to 0.9 eV. 126 reactions' tops moved by 0.15 eV (13% of their mean distance from the gas's level): 12 were lower by 0.2 to 1.3 eV, and 14 higher by 0.2 to 1.0. So the fastest rate at 250 °C moved over a hundredfold on 17 of 75 faces. Both searches share their potentials and their rules for sites, and can miss the same path. These are calculated steps on ideal slabs, and no forecast of whether or where a film grows, even where the methods agree. A rule that we built on such steps called 22 of 50 published cases of selective deposition rightly (44%), where always saying “no selectivity” gets 25."], "members": [{"member": "Cu₂O(100) with 5.6 bridging OH per nm² (a model of copper's native oxide)", "r²SCAN+rVV10": -0.33, "rev-vdW-DF2": -0.29, "optB88-vdW": -0.45, "HSE06-D3(BJ)": -0.44}, {"member": "a disordered RuO₂ layer on Ru(0001), with 3.8 OH per nm² (a model of ruthenium's native oxide)", "r²SCAN+rVV10": -1.91, "rev-vdW-DF2": -1.44, "optB88-vdW": -1.75}, {"member": "amorphous HfO₂ with 6.7 OH per nm²", "r²SCAN+rVV10": -0.6, "rev-vdW-DF2": -0.47, "optB88-vdW": -0.7, "HSE06-D3(BJ)": -0.75, "ωB97M-V": -0.75}, {"member": "amorphous Si₃N₄ with 4.3 NH₂ and 4.3 NH per nm²", "r²SCAN+rVV10": -1.47, "rev-vdW-DF2": -1.29, "optB88-vdW": -1.44, "HSE06-D3(BJ)": -1.48, "ωB97M-V": -1.43}, {"member": "amorphous Ta₂O₅ with 4.7 OH per nm²", "r²SCAN+rVV10": -1.88, "rev-vdW-DF2": -1.51, "optB88-vdW": -1.79, "HSE06-D3(BJ)": -1.87, "ωB97M-V": -2.01}, {"member": "amorphous TiO₂ with 4.1 OH per nm²", "r²SCAN+rVV10": -1.92, "rev-vdW-DF2": -1.61, "optB88-vdW": -1.92, "HSE06-D3(BJ)": -2.18, "ωB97M-V": -2.11}, {"member": "bare Cu(111)", "r²SCAN+rVV10": -2.15, "rev-vdW-DF2": -1.73, "optB88-vdW": -1.86}, {"member": "bare Mo(110)", "r²SCAN+rVV10": -0.51, "rev-vdW-DF2": -0.41, "optB88-vdW": -0.6}, {"member": "bare Pt(111)", "r²SCAN+rVV10": -1.2, "rev-vdW-DF2": -0.82, "optB88-vdW": -1.0}, {"member": "bare Ru(0001)", "r²SCAN+rVV10": -1.33, "rev-vdW-DF2": -0.99, "optB88-vdW": -1.26}, {"member": "bare TiN(100)", "r²SCAN+rVV10": -0.39, "rev-vdW-DF2": -0.33, "optB88-vdW": -0.5}, {"member": "bare W(110)", "r²SCAN+rVV10": -0.41, "rev-vdW-DF2": -0.32, "optB88-vdW": -0.48}]}, {"quantity": "the energy of the fastest reaction's top on the full layer, from the reactants, in eV"}, {"quantity": "the whole precursor's adsorption energy on the layer with one molecule missing, in eV", "methods_and_checks": ["Plane-wave PAW DFT on slabs in the DFT code. Learned potentials proposed the structures, r²SCAN+rVV10 converged them, and any other method is a single point on those. Energies have no zero-point terms. Each member has the fastest of its searched reactions, by transition-state theory at 250 °C and 10 Pa, so the sort can change along the series. A product can fall back until its by-product leaves, or until a further step uses it up, which is assumed to take a second. An H atom that splits off an arriving molecule on a metal is assumed not to return. The layer is one packing in a small periodic cell, on an ideal slab, and a missing molecule repeats in every cell. A real layer has a range of gaps, and boundaries and dirt, and can spread aside to make room. A co-reactant can also change it, as by hydrolysing a silane's remaining ligands. So these numbers don't say whether a real film grows. No barrier in a layer has been checked against a measurement. Forty cases on layers were searched again, from another seed and with twice the effort. In r²SCAN+rVV10, 76 bound states moved by 0.06 eV on average (5% of the binding), and three were lower by 0.2 to 0.9 eV. 126 reactions' tops moved by 0.15 eV (13% of their mean distance from the gas's level): 12 were lower by 0.2 to 1.3 eV, and 14 higher by 0.2 to 1.0. So the fastest rate at 250 °C moved over a hundredfold on 17 of 75 faces. Both searches share their potentials and their rules for sites, and can miss the same path. These are calculated steps on ideal slabs, and no forecast of whether or where a film grows, even where the methods agree. A rule that we built on such steps called 22 of 50 published cases of selective deposition rightly (44%), where always saying “no selectivity” gets 25."], "members": [{"member": "Cu₂O(100) with 5.6 bridging OH per nm² (a model of copper's native oxide)", "r²SCAN+rVV10": -1.96, "rev-vdW-DF2": -1.54, "optB88-vdW": -1.85, "HSE06-D3(BJ)": -2.16}, {"member": "a disordered RuO₂ layer on Ru(0001), with 3.8 OH per nm² (a model of ruthenium's native oxide)", "r²SCAN+rVV10": -2.19, "rev-vdW-DF2": -1.67, "optB88-vdW": -1.95}, {"member": "amorphous HfO₂ with 6.7 OH per nm²", "r²SCAN+rVV10": -1.38, "rev-vdW-DF2": -0.97, "optB88-vdW": -1.29, "HSE06-D3(BJ)": -1.52, "ωB97M-V": -1.62}, {"member": "amorphous Si₃N₄ with 4.3 NH₂ and 4.3 NH per nm²", "r²SCAN+rVV10": -1.56, "rev-vdW-DF2": -1.35, "optB88-vdW": -1.56, "HSE06-D3(BJ)": -1.53, "ωB97M-V": -1.56}, {"member": "amorphous Ta₂O₅ with 4.7 OH per nm²", "r²SCAN+rVV10": -2.58, "optB88-vdW": -2.51, "HSE06-D3(BJ)": -2.72, "ωB97M-V": -2.71}, {"member": "amorphous TiO₂ with 4.1 OH per nm²", "note": "The full layer's own pose binds less well without the missing molecule.", "r²SCAN+rVV10": -1.69, "rev-vdW-DF2": -1.35, "optB88-vdW": -1.64, "HSE06-D3(BJ)": -1.96, "ωB97M-V": -1.9}, {"member": "bare Cu(111)", "r²SCAN+rVV10": -2.3, "rev-vdW-DF2": -1.89, "optB88-vdW": -2.0}, {"member": "bare Mo(110)", "r²SCAN+rVV10": -1.54, "rev-vdW-DF2": -1.25, "optB88-vdW": -1.42}, {"member": "bare Pt(111)", "r²SCAN+rVV10": -2.15, "rev-vdW-DF2": -1.65, "optB88-vdW": -1.78}, {"member": "bare Ru(0001)", "r²SCAN+rVV10": -1.59, "rev-vdW-DF2": -1.28, "optB88-vdW": -1.49}, {"member": "bare TiN(100)", "note": "It binds more strongly beyond a barrier to its entry.", "r²SCAN+rVV10": -0.37, "rev-vdW-DF2": -0.32, "optB88-vdW": -0.48}, {"member": "bare W(110)", "r²SCAN+rVV10": -3.0, "rev-vdW-DF2": -2.57, "optB88-vdW": -2.6}]}, {"quantity": "the energy of the fastest reaction's top on the layer with one molecule missing, from the reactants, in eV"}]}